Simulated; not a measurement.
{"formula": "Zr3Ru4Sb", "space_group": "R-3m", "property": "orbital make-up of the electronic states", "method": {"name": "r²SCAN, with Löwdin's projections of the states", "program": "our DFT code", "known_error": "In our tests on 61 crystals, our DFT code and VASP agreed within 0.05 eV on a centre and 1 point on a share nine times in ten, but another choice of orbitals often changes a share by 10 to 60% of itself, and typically moves a centre by 0.1 eV, or by 0.3 for an early metal's d and 0.7 for a metal's p."}, "notes": ["Our DFT code projects the states on free atoms' orbitals, made orthogonal by Löwdin's method, and our own script averages over energy, so counts and shares are approximate.", "A shell's centre is the mean energy of the middle 80% of its filled states, over all its element's atoms, and its marks are the means around their 10% and 90% points. Its count includes its share of the bonds, so a formally empty shell has one too.", "Energies are from the Fermi level, and states are counted down to −12 eV, or −17 for Zr 4d, Sb 5s and Sb 5p. A shell may have gaps between its marks, so its centre is a mean and needn't be a level. Weight in a distant band can pull a mark far out, and the centre too.", "Densities of states are of both spins, and are converged to about 5%, except beside narrow peaks and in dips. Those at the Fermi level are averaged over about 0.1 eV, so beside a steep edge they take in its tail.", "The rest of the states lies in shells that aren't named, such as most elements' outer s, or in no orbital, as between the atoms. Most metals' empty p shells aren't projected on, so their neighbours' counts and shares take in part of that weight.", "These states are calculated without spin–orbit coupling, which would split Sb 5p.", "The remaining notes are on the crystal's structure and ground state.", "The magnetic orders were compared without spin–orbit coupling, which is strong on Ru, and can change which is lowest."], "caution": "The crystal's structure or ground state is in some doubt; see the notes after the results.", "values": {"filled_shells": {"Zr 4d": {"electrons_per_atom": 2.9, "centre_eV": -3.32, "lower_mark_eV": -5.3, "upper_mark_eV": -1.6}, "Ru 4d": {"electrons_per_atom": 7.5, "centre_eV": -3.01, "lower_mark_eV": -4.8, "upper_mark_eV": -1.6}, "Sb 5s": {"electrons_per_atom": 1.4, "centre_eV": -11.41, "lower_mark_eV": -11.9, "upper_mark_eV": -6.2}, "Sb 5p": {"electrons_per_atom": 3.3, "centre_eV": -5.28, "lower_mark_eV": -6.6, "upper_mark_eV": -1.9}}, "states_at_the_fermi_level_per_eV_per_atom": 0.58, "mean_states_per_eV_per_atom_in_ranges_from_the_fermi_level": {"−1.5 to 0 eV": 0.32, "−0.3 to 0 eV": 0.38, "0 to 0.3 eV": 0.62, "0 to 1.5 eV": 1.0}, "shares_at_the_fermi_level_percent": {"Ru 4d": 63, "Zr 4d": 22, "Sb 5p": 8, "the rest": 6}, "states_at_the_fermi_level_per_eV_per_atom_of_its_element": {"Zr 4d": 0.34, "Ru 4d": 0.72, "Sb 5s": 0.02, "Sb 5p": 0.37}}, "structure": {"cell": {"a": 4.574, "c": 22.631}, "sites": [["Zr", "3a", 0, 0, 0], ["Zr", "6c", 0, 0, 0.2479], ["Ru", "6c", 0, 0, 0.123], ["Ru", "6c", 0, 0, 0.3744], ["Sb", "3b", 0, 0, 0.5]], "relaxed_in": "r²SCAN", "starting_structure": "a guess, made by putting other elements into another crystal's structure, and relaxing or resizing it with learned potentials"}, "ground_state": {"method": "r²SCAN", "program": "our DFT code", "energy_above_hull_meV_per_atom": 57, "magnetic_order": "ferromagnetic"}, "notes_on_the_results": {"notes": ["Within 1.5 eV of the Fermi level the density of states, per eV and atom and averaged over about 0.1 eV, is highest (1.34) at +0.45 eV. Unaveraged, it is under 0.002, as in a gap or a very light band, from about −0.72 to −0.42 eV.", "The remaining notes are on the crystal's structure and ground state.", "DFT often gives a metal weak moments that the real one lacks, so this one's may not be real."]}, "run_times": {"this_property": ["Our DFT code, r²SCAN single point with density of states (8 atoms, 9×9×9 k-mesh, 17×17×17 k-mesh for the density of states, spin-polarised): 58 s on 16 vCPUs (AMD EPYC)."]}}